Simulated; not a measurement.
{"material": "I4/mmm K₂HgO₂(001) on Fm-3m HfO₂(110)", "family": "junctions of semiconductors and insulators", "design": {"substrate": "HfO2 Fm-3m", "film": "K2HgO2", "fit": 1}, "method": "One abrupt interface between two stoichiometric slabs in vacuum, at 0 K, with the film strained to the substrate. Indices are on the axes of each space group's standard setting. Each crystal was relaxed beforehand in r²SCAN+rVV10 in VASP. The learned potential PET-MAD ranked its faces and endings, and with D3 chose the arrangement, and but for magnetic metals and some other magnets set the film's thinning and inner displacements and each slab's far face, which DFT holds as they are. r²SCAN+rVV10 in our DFT code (PAW, 480 eV, dipole correction) relaxed up to 6 Å on each side of the interface, and the same atoms of each slab alone, for up to three pairs of endings. The values are those of the pair with the highest work of separation less the cost of its two cuts, which is the potential's less what the bare slabs gain in DFT. Band edges are those of the unstrained bulk crystals in HSE06, plus any spin–orbit shift from r²SCAN in VASP, lined up by the atoms' potentials in each slab's middle, and followed to the interface along any field there.", "check_against_measurements": {"summary": "The valence offsets were compared with published measurements on 103 pairs, whatever face was measured, and the conduction offsets on 40, many of them derived from measured gaps. They were 0.91 and 0.93 eV off (root mean square). Half of the valence offsets were within 0.38 eV, but 19 missed by over 1 eV, and the worst by 3.9 eV. Sorted afterwards, those with a face that is said to be made neutral by a partly filled plane, or with a warning of a field, did no better than predicting no change, and those with a gap of over 6 eV were about 1.2 eV off. The work and the dipole are unchecked. About a fifth of the library was added after this comparison: most of its magnets, ordered alloys and semimetals, every crystal of over 24 atoms, and those with Pr, Nd or a noble gas.", "properties": {"valence offset": {"bar": "missed, with a mean error in a change of 0.92 eV, against a bar of 0.35 and 1.76 for predicting no change", "least_change_taken_as_resolved": "0.95 eV"}, "conduction offset": {"bar": "missed, with a mean error in a change of 0.70 eV, against a bar of 0.35 and 1.42 for predicting no change", "least_change_taken_as_resolved": "0.95 eV"}}}, "known_limit": "Our DFT code often warns that a k-mesh, which is shifted off Γ, lacks the crystal's symmetry. For 107 bulk crystals with that warning, the HSE06 gaps were within 0.1 eV of VASP's. Its effect on the slabs is untested.", "warnings": ["Nothing tests how far the two crystals would react in time, or whether this interface could be grown. Other faces, endings or oxygen contents can give very different values."], "substrate": {"formula": "HfO2", "space_group": "Fm-3m", "lattice_lengths_A": [5.038, 5.038, 5.038], "face": "(110)", "cells_in_the_ending": 1, "outer_planes_before_relaxing": "HfO₂, HfO₂ at 1.8 Å", "on_the_relaxed_bare_face": "each element's outermost atom lies at a depth of 0.0 Å for O and 0.3 Å for Hf", "hse06_gap_eV": 5.43, "r2scan_rvv10_gap_without_spin_orbit_coupling_eV": 4.29, "spin_orbit_coupling_included": true, "bare_ionisation_energy_eV": 6.61, "bare_electron_affinity_eV": 1.18}, "film": {"formula": "K2HgO2", "space_group": "I4/mmm", "lattice_lengths_A": [3.856, 3.856, 13.988], "face": "(001)", "cells_in_the_ending": 1, "outer_planes_before_relaxing": "K, O at 0.4 Å, Hg at 2.4 Å", "on_the_relaxed_bare_face": "each element's outermost atom lies at a depth of 0.0 Å for K, 0.4 Å for O and 2.4 Å for Hg", "note": "The lattice lengths are the unstrained crystal's, and the bare levels the strained film's.", "hse06_gap_eV": 3.29, "r2scan_rvv10_gap_without_spin_orbit_coupling_eV": 2.36, "spin_orbit_coupling_included": true, "bare_ionisation_energy_eV": 3.86, "bare_electron_affinity_eV": 0.57}, "fit": "6 cells of K₂HgO₂(001) on 5 of HfO₂(110), with [2-10] along [1-11], in 89.7 Å² and 255 atoms; the film is strained by +3.3% and −2.6% in the plane and +0.1% along its normal", "values": {"valence_offset_eV": -0.75, "conduction_offset_eV": -2.89, "work_of_separation_J_per_m2": 0.73, "shortest_distance_across_A": 2.12, "interface_dipole_eV": -3.51, "alignment": "staggered (type II), with the lower conduction edge in K₂HgO₂ and the higher valence edge in HfO₂"}, "standard_errors": {}, "definitions": {"valence_offset_eV": "The film's valence edge less the substrate's.", "conduction_offset_eV": "The film's conduction edge less the substrate's.", "work_of_separation_J_per_m2": "The energy to part the interface into two relaxed slabs, with the film still strained.", "shortest_distance_across_A": "The shortest distance between an atom of the substrate and one of the film.", "interface_dipole_eV": "How far joining raises the film's levels against the substrate's, from where a common vacuum level puts them."}, "search": ["the learned potential PET-MAD, with D3's dispersion, relaxed 32 placings, and has a work of separation of 0.85 J/m² for this one", "HfO₂ ends, before relaxing and in one cell of its face, in HfO₂, HfO₂ at 1.8 Å", "K₂HgO₂ ends, before relaxing and in one cell of its face, in K, O at 0.4 Å, Hg at 2.4 Å"], "other_endings": [], "bonding": "shortest distance across 2.12 Å (O–Hf, the film's atom first); contacts within 1.17 times their covalent radii and 0.7 Å of both atoms' shortest: O–Hf 3.3 per nm² at 2.12–2.30 Å, K–O 15.6 per nm² at 2.43–3.06 Å, K–Hf 2.2 per nm² at 2.97–3.23 Å", "structure": {"cell_A": [[-7.125, 5.038, 0.0], [-3.562, -10.076, 0.0], [0.0, 0.0, 51.84]], "symbols": "Hf O O Hf O O Hf O O Hf O O Hf O O Hf O O Hf O O Hf O O Hf O O Hf O O Hf O O Hf O O Hf O O Hf O O Hf O O Hf O O Hf O O Hf O O Hf O O Hf O O Hf O O Hf O O Hf O O Hf O O Hf O O Hf O O Hf O O Hf O O Hf O O Hf O O Hf O O Hf O O Hf O O Hf O O Hf O O Hf O O Hf O O Hf O O Hf O O Hf O O Hf O O Hf O O Hf O O Hf O O Hf O O Hf O O Hf O O Hf O O Hf O O Hf O O Hf O O Hf O O Hf O O Hf O O Hf O O K O Hg O K K O Hg O K K O Hg O K K O Hg O K K O Hg O K K O Hg O K K O Hg O K K O Hg O K K O Hg O K K O Hg O K K O Hg O K K O Hg O K K O Hg O K K O Hg O K K O Hg O K K O Hg O K K O Hg O K K O Hg O K", "substrate_atoms": 165, "positions_from_the_learned_potential_A": [[-3.56, -5.04, 6.76], [-5.34, -3.83, 6.51], [-5.34, -1.21, 6.51], [-5.34, -2.52, 8.16], [-3.56, -1.27, 8.33], [-7.12, -3.78, 8.33], [-7.13, -5.04, 10.18], [-5.34, -3.78, 10.11], [-5.34, -1.25, 10.11], [-5.34, -2.52, 11.9], [-7.12, -1.26, 11.9], [-3.56, -3.78, 11.9], [-7.12, -5.04, 13.68], [-5.34, -3.78, 13.68], [-5.34, -1.26, 13.68], [-5.34, -2.52, 15.46], [-7.12, -1.26, 15.46], [-7.12, -3.78, 15.46], [-7.12, -5.04, 17.24], [-5.34, -3.78, 17.24], [-5.34, -1.26, 17.24], [-5.34, -2.52, 19.02], [-7.12, -1.26, 19.02], [-7.12, -3.78, 19.02], [-7.11, -4.99, 20.74], [-5.32, -3.53, 20.88], [-5.35, -0.99, 20.62], [-5.39, -2.68, 22.98], [-7.02, -1.41, 22.63], [-7.14, -3.96, 22.57], [-7.22, -5.12, 24.2], [-5.83, -3.69, 24.67], [-5.21, -1.2, 24.51], [-3.56, -0.0, 6.76], [-5.34, 1.21, 6.51], [-8.91, -6.25, 6.51], [-5.34, 2.52, 8.16], [-7.12, -6.31, 8.33], [-7.12, 1.26, 8.33], [-7.13, 0.0, 10.18], [-5.34, 1.26, 10.11], [-8.91, -6.29, 10.11], [-5.34, 2.52, 11.9], [-7.12, 3.78, 11.9], [-3.56, 1.26, 11.9], [-7.12, 0.0, 13.68], [-5.34, 1.26, 13.68], [-5.34, 3.78, 13.68], [-5.34, 2.52, 15.46], [-7.12, 3.78, 15.46], [-7.12, 1.26, 15.46], [-7.12, 0.0, 17.24], [-5.34, 1.26, 17.24], [-5.34, 3.78, 17.24], [-5.34, 2.52, 19.02], [-7.12, 3.78, 19.02], [-7.12, 1.26, 19.02], [-7.1, 0.0, 20.79], [-5.39, 1.49, 20.81], [-8.9, -6.08, 20.87], [-5.36, 2.5, 22.68], [-7.2, 3.59, 22.65], [-7.09, 1.11, 22.62], [-7.0, 0.02, 24.35], [-5.2, 1.25, 24.37], [-5.4, 3.79, 24.38], [-7.12, -0.0, 6.76], [-1.78, -3.83, 6.51], [-1.78, -1.21, 6.51], [-1.78, -2.52, 8.16], [-7.12, 3.76, 8.33], [-3.56, -3.78, 8.33], [-3.56, -5.04, 10.18], [-1.78, -3.78, 10.11], [-1.78, -1.25, 10.11], [-1.78, -2.52, 11.9], [-3.56, -1.26, 11.9], [-7.12, 1.26, 11.9], [-3.56, -5.04, 13.68], [-1.78, -3.78, 13.68], [-1.78, -1.26, 13.68], [-1.78, -2.52, 15.46], [-3.56, -1.26, 15.46], [-3.56, -3.78, 15.46], [-3.56, -5.04, 17.24], [-1.78, -3.78, 17.24], [-1.78, -1.26, 17.24], [-1.78, -2.52, 19.02], [-3.56, -1.26, 19.02], [-3.56, -3.78, 19.02], [-3.57, -4.97, 20.81], [-1.87, -3.55, 20.88], [-1.78, -1.03, 20.76], [-1.82, -2.62, 22.76], [-3.64, -1.45, 22.47], [-3.67, -3.97, 22.83], [-3.3, -5.26, 24.43], [-1.7, -3.85, 24.4], [-1.94, -1.27, 24.39], [-7.12, 5.03, 6.76], [-1.78, 1.21, 6.51], [-5.34, -6.25, 6.51], [-5.34, -7.56, 8.16], [-3.56, -6.31, 8.33], [-3.56, 1.26, 8.33], [-3.56, 0.0, 10.18], [-5.34, -8.81, 10.11], [-5.34, -6.29, 10.11], [-5.34, -7.56, 11.9], [-7.12, -6.3, 11.9], [-3.56, -8.82, 11.9], [-3.56, 0.0, 13.68], [-1.78, 1.26, 13.68], [-5.34, -6.3, 13.68], [-5.34, -7.56, 15.46], [-7.12, -6.3, 15.46], [-3.56, 1.26, 15.46], [-3.56, 0.0, 17.24], [-1.78, 1.26, 17.24], [-5.34, -6.3, 17.24], [-5.34, -7.56, 19.02], [-7.12, -6.3, 19.02], [-3.56, 1.26, 19.02], [-3.58, 0.0, 20.7], [-5.25, -8.56, 20.83], [-5.33, -6.07, 20.84], [-5.29, -7.57, 22.77], [-7.1, -6.47, 22.65], [-3.54, 1.16, 22.43], [-3.55, -0.05, 23.97], [-1.86, 1.22, 24.36], [-5.28, -6.16, 24.48], [-7.12, -5.04, 6.76], [-8.91, -3.83, 6.51], [-8.91, -1.21, 6.51], [-8.9, -2.52, 8.16], [-7.12, -1.27, 8.33], [-3.56, -8.81, 8.33], [-0.0, 0.0, 10.18], [-8.91, -3.78, 10.11], [-8.91, -1.25, 10.11], [-8.91, -2.52, 11.9], [-3.56, -6.3, 11.9], [-7.12, -3.78, 11.9], [-3.56, -10.08, 13.68], [-8.91, -3.78, 13.68], [-8.91, -1.26, 13.68], [-8.91, -2.52, 15.46], [-3.56, -6.3, 15.46], [-3.56, -8.82, 15.46], [0.0, 0.0, 17.24], [-8.91, -3.78, 17.24], [-8.91, -1.26, 17.24], [-8.91, -2.52, 19.02], [-3.56, -6.3, 19.02], [-3.56, -8.82, 19.02], [-3.59, -10.01, 20.8], [-8.9, -3.56, 20.83], [-8.9, -1.03, 20.82], [-8.87, -2.61, 22.76], [-3.48, -6.49, 22.7], [-3.55, -9.0, 22.65], [-7.18, 4.87, 24.35], [-8.94, -3.83, 24.44], [-8.71, -1.29, 24.44], [-2.02, -3.32, 45.33], [-4.69, -2.48, 44.91], [-6.48, 0.88, 42.94], [-6.48, 0.88, 40.96], [-2.02, -3.32, 40.58], [-6.48, 0.88, 38.34], [-2.02, -3.32, 37.95], [-2.03, -3.32, 35.96], [-2.02, -3.32, 33.97], [-6.48, 0.88, 33.58], [-2.02, -3.32, 31.34], [-4.66, -2.47, 31.22], [-6.89, 0.55, 28.53], [-6.94, 0.36, 26.52], [-2.08, -2.76, 26.55], [-3.8, -8.36, 45.33], [-6.47, -7.52, 44.91], [-8.26, -4.16, 42.94], [-8.27, -4.16, 40.96], [-3.81, -8.36, 40.58], [-8.26, -4.16, 38.34], [-3.81, -8.36, 37.95], [-3.81, -8.36, 35.96], [-3.81, -8.36, 33.97], [-8.26, -4.16, 33.58], [-3.81, -8.36, 31.34], [-6.5, -7.48, 31.18], [-8.22, -4.4, 29.09], [-8.09, -4.7, 27.16], [-4.16, -7.88, 26.41], [-5.58, -5.0, 45.33], [-8.25, -4.16, 44.91], [-2.91, -5.84, 42.94], [-2.92, -5.84, 40.96], [-5.59, -5.0, 40.58], [-2.91, -5.84, 38.34], [-5.59, -5.0, 37.95], [-5.59, -5.0, 35.96], [-5.59, -5.0, 33.97], [-2.92, -5.84, 33.58], [-5.59, -5.0, 31.34], [-8.32, -4.13, 31.05], [-2.86, -5.57, 28.5], [-3.16, -5.37, 26.51], [-5.61, -5.03, 27.04], [-7.36, -1.64, 45.33], [-2.91, -5.84, 44.91], [-4.69, -2.48, 42.94], [-4.7, -2.48, 40.96], [-7.37, -1.64, 40.58], [-4.7, -2.48, 38.34], [-7.37, -1.64, 37.95], [-7.37, -1.64, 35.96], [-7.37, -1.64, 33.97], [-4.7, -2.48, 33.58], [-7.37, -1.64, 31.34], [-2.83, -5.78, 30.46], [-4.67, -2.52, 29.26], [-4.65, -2.56, 27.34], [-7.3, -2.37, 26.42], [-3.8, 0.04, 45.33], [-6.47, 0.88, 44.91], [-1.13, -0.8, 42.94], [-1.14, -0.8, 40.96], [-3.81, 0.04, 40.58], [-1.13, -0.8, 38.34], [-3.81, 0.04, 37.95], [-3.81, 0.04, 35.96], [-3.81, 0.04, 33.97], [-1.13, -0.8, 33.58], [-3.81, 0.04, 31.34], [-6.58, 0.84, 30.46], [-0.68, -0.49, 28.42], [-0.33, -0.44, 26.43], [-4.23, -0.12, 26.9], [-5.58, 3.4, 45.33], [-1.13, -0.8, 44.91], [-6.48, -7.52, 42.94], [-6.48, -7.52, 40.96], [-5.59, 3.4, 40.58], [-6.48, -7.52, 38.34], [-5.59, 3.4, 37.95], [-5.59, 3.4, 35.96], [-5.59, 3.4, 33.97], [-6.48, -7.52, 33.58], [-5.59, 3.4, 31.34], [-1.09, -0.7, 30.35], [-6.49, -7.67, 29.22], [-6.51, -7.99, 27.31], [-5.35, 2.88, 26.67]], "relaxed_positions_A": [[-3.56, -5.04, 6.76], [-5.34, -3.83, 6.51], [-5.34, -1.21, 6.51], [-5.34, -2.52, 8.16], [-3.56, -1.27, 8.33], [-7.12, -3.78, 8.33], [-7.13, -5.04, 10.18], [-5.34, -3.78, 10.11], [-5.34, -1.25, 10.11], [-5.34, -2.52, 11.9], [-7.12, -1.26, 11.9], [-3.56, -3.78, 11.9], [-7.12, -5.04, 13.68], [-5.34, -3.78, 13.68], [-5.34, -1.26, 13.68], [-5.34, -2.52, 15.46], [-7.12, -1.26, 15.46], [-7.12, -3.78, 15.46], [-7.12, -5.04, 17.24], [-5.34, -3.78, 17.24], [-5.34, -1.26, 17.24], [-5.34, -2.52, 19.02], [-7.12, -1.26, 19.02], [-7.12, -3.78, 19.02], [-7.11, -4.99, 20.74], [-5.32, -3.53, 20.88], [-5.36, -0.99, 20.65], [-5.39, -2.69, 22.97], [-7.03, -1.42, 22.64], [-7.14, -3.98, 22.57], [-7.21, -5.13, 24.19], [-5.83, -3.7, 24.67], [-5.21, -1.22, 24.52], [-3.56, -0.0, 6.76], [-5.34, 1.21, 6.51], [-8.91, -6.25, 6.51], [-5.34, 2.52, 8.16], [-7.12, -6.31, 8.33], [-7.12, 1.26, 8.33], [-7.13, 0.0, 10.18], [-5.34, 1.26, 10.11], [-8.91, -6.29, 10.11], [-5.34, 2.52, 11.9], [-7.12, 3.78, 11.9], [-3.56, 1.26, 11.9], [-7.12, 0.0, 13.68], [-5.34, 1.26, 13.68], [-5.34, 3.78, 13.68], [-5.34, 2.52, 15.46], [-7.12, 3.78, 15.46], [-7.12, 1.26, 15.46], [-7.12, 0.0, 17.24], [-5.34, 1.26, 17.24], [-5.34, 3.78, 17.24], [-5.34, 2.52, 19.02], [-7.12, 3.78, 19.02], [-7.12, 1.26, 19.02], [-7.1, 0.01, 20.78], [-5.39, 1.5, 20.81], [-8.9, -6.07, 20.89], [-5.36, 2.5, 22.67], [-7.21, 3.57, 22.66], [-7.09, 1.1, 22.62], [-7.0, -0.0, 24.32], [-5.2, 1.24, 24.39], [-5.4, 3.79, 24.38], [-7.12, -0.0, 6.76], [-1.78, -3.83, 6.51], [-1.78, -1.21, 6.51], [-1.78, -2.52, 8.16], [-7.12, 3.76, 8.33], [-3.56, -3.78, 8.33], [-3.56, -5.04, 10.18], [-1.78, -3.78, 10.11], [-1.78, -1.25, 10.11], [-1.78, -2.52, 11.9], [-3.56, -1.26, 11.9], [-7.12, 1.26, 11.9], [-3.56, -5.04, 13.68], [-1.78, -3.78, 13.68], [-1.78, -1.26, 13.68], [-1.78, -2.52, 15.46], [-3.56, -1.26, 15.46], [-3.56, -3.78, 15.46], [-3.56, -5.04, 17.24], [-1.78, -3.78, 17.24], [-1.78, -1.26, 17.24], [-1.78, -2.52, 19.02], [-3.56, -1.26, 19.02], [-3.56, -3.78, 19.02], [-3.57, -4.97, 20.8], [-1.87, -3.55, 20.88], [-1.78, -1.02, 20.76], [-1.83, -2.63, 22.76], [-3.63, -1.46, 22.47], [-3.66, -3.99, 22.84], [-3.3, -5.28, 24.43], [-1.69, -3.87, 24.41], [-1.95, -1.29, 24.4], [-7.12, 5.03, 6.76], [-1.78, 1.21, 6.51], [-5.34, -6.25, 6.51], [-5.34, -7.56, 8.16], [-3.56, -6.31, 8.33], [-3.56, 1.26, 8.33], [-3.56, 0.0, 10.18], [-5.34, -8.81, 10.11], [-5.34, -6.29, 10.11], [-5.34, -7.56, 11.9], [-7.12, -6.3, 11.9], [-3.56, -8.82, 11.9], [-3.56, 0.0, 13.68], [-1.78, 1.26, 13.68], [-5.34, -6.3, 13.68], [-5.34, -7.56, 15.46], [-7.12, -6.3, 15.46], [-3.56, 1.26, 15.46], [-3.56, 0.0, 17.24], [-1.78, 1.26, 17.24], [-5.34, -6.3, 17.24], [-5.34, -7.56, 19.02], [-7.12, -6.3, 19.02], [-3.56, 1.26, 19.02], [-3.58, -0.0, 20.7], [-5.25, -8.56, 20.84], [-5.33, -6.06, 20.85], [-5.29, -7.58, 22.76], [-7.09, -6.49, 22.66], [-3.54, 1.15, 22.44], [-3.55, -0.06, 23.97], [-1.86, 1.2, 24.38], [-5.27, -6.17, 24.49], [-7.12, -5.04, 6.76], [-8.91, -3.83, 6.51], [-8.91, -1.21, 6.51], [-8.9, -2.52, 8.16], [-7.12, -1.27, 8.33], [-3.56, -8.81, 8.33], [-0.0, 0.0, 10.18], [-8.91, -3.78, 10.11], [-8.91, -1.25, 10.11], [-8.91, -2.52, 11.9], [-3.56, -6.3, 11.9], [-7.12, -3.78, 11.9], [-3.56, -10.08, 13.68], [-8.91, -3.78, 13.68], [-8.91, -1.26, 13.68], [-8.91, -2.52, 15.46], [-3.56, -6.3, 15.46], [-3.56, -8.82, 15.46], [0.0, 0.0, 17.24], [-8.91, -3.78, 17.24], [-8.91, -1.26, 17.24], [-8.91, -2.52, 19.02], [-3.56, -6.3, 19.02], [-3.56, -8.82, 19.02], [-3.59, -10.01, 20.78], [-8.9, -3.55, 20.83], [-8.91, -1.03, 20.82], [-8.87, -2.63, 22.77], [-3.47, -6.51, 22.71], [-3.55, -9.02, 22.66], [-7.19, 4.85, 24.33], [-8.94, -3.84, 24.45], [-8.71, -1.3, 24.46], [-2.01, -3.3, 45.32], [-4.68, -2.46, 44.9], [-6.46, 0.9, 42.92], [-6.47, 0.9, 40.95], [-2.01, -3.3, 40.57], [-6.47, 0.9, 38.33], [-2.01, -3.3, 37.93], [-2.01, -3.3, 35.95], [-2.01, -3.3, 33.96], [-6.47, 0.9, 33.56], [-2.01, -3.3, 31.32], [-4.65, -2.45, 31.22], [-6.84, 0.57, 28.58], [-6.93, 0.36, 26.58], [-2.05, -2.79, 26.56], [-3.79, -8.34, 45.32], [-6.46, -7.5, 44.9], [-8.25, -4.14, 42.92], [-8.25, -4.14, 40.95], [-3.79, -8.34, 40.57], [-8.25, -4.14, 38.33], [-3.79, -8.34, 37.93], [-3.8, -8.34, 35.95], [-3.79, -8.34, 33.96], [-8.25, -4.14, 33.56], [-3.79, -8.34, 31.32], [-6.49, -7.46, 31.17], [-8.21, -4.38, 29.13], [-8.11, -4.71, 27.23], [-4.12, -7.91, 26.39], [-5.57, -4.98, 45.32], [-8.24, -4.14, 44.9], [-2.9, -5.82, 42.92], [-2.91, -5.82, 40.95], [-5.58, -4.98, 40.57], [-2.9, -5.82, 38.33], [-5.58, -4.98, 37.93], [-5.58, -4.98, 35.95], [-5.58, -4.98, 33.96], [-2.9, -5.82, 33.56], [-5.58, -4.98, 31.32], [-8.3, -4.1, 31.09], [-2.89, -5.56, 28.53], [-3.16, -5.38, 26.54], [-5.62, -5.04, 27.0], [-7.35, -1.62, 45.32], [-2.9, -5.82, 44.9], [-4.68, -2.46, 42.92], [-4.69, -2.46, 40.95], [-7.36, -1.62, 40.57], [-4.69, -2.46, 38.33], [-7.36, -1.62, 37.93], [-7.36, -1.62, 35.95], [-7.36, -1.62, 33.96], [-4.69, -2.46, 33.56], [-7.36, -1.62, 31.32], [-2.84, -5.76, 30.49], [-4.65, -2.51, 29.27], [-4.65, -2.58, 27.35], [-7.32, -2.38, 26.41], [-3.79, 0.06, 45.32], [-6.46, 0.9, 44.9], [-1.12, -0.78, 42.92], [-1.13, -0.78, 40.95], [-3.79, 0.06, 40.57], [-1.12, -0.78, 38.33], [-3.79, 0.06, 37.93], [-3.8, 0.06, 35.95], [-3.79, 0.06, 33.96], [-1.12, -0.78, 33.56], [-3.79, 0.06, 31.32], [-6.55, 0.85, 30.52], [-0.68, -0.5, 28.44], [-0.34, -0.48, 26.46], [-4.23, -0.14, 26.86], [-5.57, 3.42, 45.32], [-1.12, -0.78, 44.9], [-6.46, -7.5, 42.92], [-6.47, -7.5, 40.95], [-5.58, 3.42, 40.57], [-6.47, -7.5, 38.33], [-5.58, 3.42, 37.93], [-5.58, 3.42, 35.95], [-5.58, 3.42, 33.96], [-6.47, -7.5, 33.56], [-5.58, 3.42, 31.32], [-1.06, -0.67, 30.38], [-6.48, -7.68, 29.22], [-6.49, -7.99, 27.32], [-5.36, 2.86, 26.65]], "largest_force_eV_per_A": 0.012}, "run_times": ["structure search with the learned potential PET-MAD and D3 (255 atoms): 1,159 s on 16 vCPUs (AMD EPYC).", "r²SCAN+rVV10 potentials and edges of a bulk crystal in our DFT code, 2 runs (3 to 5 atoms): 7 s each on 16 vCPUs (AMD EPYC, Intel Xeon).", "HSE06 band edges of a bulk crystal in our DFT code, 2 runs (3 to 5 atoms): 8 to 10 s each on 16 vCPUs (AMD EPYC, Intel Xeon).", "r²SCAN+rVV10 relaxation of a slab in our DFT code, 3 runs (90 to 255 atoms): 132 to 1,033 s each on 16 vCPUs (Intel Xeon).", "r²SCAN+rVV10 single point of a slab in our DFT code, 3 runs (90 to 255 atoms): 117 to 686 s each on 16 vCPUs (Intel Xeon)."]}